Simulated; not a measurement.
{"series": "Single impacts of Ar at 50 eV on Cu(111), along the normal, aimed at point 2 of an evenly scattered sequence", "what_changes": "the surface's ending or coverage, and with it the atoms at the aim", "about": "These values are gathered from the members' own records, and the series may have further members that aren't given here. A pair of members is compared in the methods that have both. The methods disagree on it if two put it in opposite orders, each by more than any stated margin, and it's otherwise too close to tell if one is within that margin. Signs are counted likewise. A percentage is null where the mean size is within the margin. Agreement between methods doesn't show that they're right.", "quantities": [{"quantity": "the share of its energy that the projectile takes away, in %", "methods_and_checks": [{"for": ["bare Cu(111)"], "about": "Each value is from one trajectory of a neutral atom into a slab at rest, by Born–Oppenheimer dynamics in VASP in the functional that is named. In r²SCAN this method passed our check against measured scattering and trapping of noble gases on Pt and W, which doesn't test damage or sputtering. The periodic cells are small, which can change what leaves and the damage. Such cells were tested against much larger ones with Ar, on a learned potential. Where either cell lost an atom off its top, both lost as many in about 70%. The counts of broken bonds differed by 28% of their mean. Bonds are judged by distance."}, {"for": ["bare Cu(111), after adding 9.1 Cl per nm²"], "about": "Each value is from one trajectory of a neutral atom into a slab at rest, by Born–Oppenheimer dynamics in VASP in the functional that is named. It hasn't been checked against measurements. The periodic cells are small, which can change what leaves and the damage. Such cells were tested against much larger ones with Ar, on a learned potential. Where either cell lost an atom off its top, both lost as many in about 70%. The counts of broken bonds differed by 28% of their mean. Bonds are judged by distance."}], "members": [{"member": "bare Cu(111)", "note": "In r²SCAN: The Ar is reflected, and keeps 2.88 eV (5.8% of its energy). Nothing else leaves within 702 fs. Once relaxed, atoms of the slab that have moved by over 1 Å: 1 Cu (it began 2.1 Å beneath the host's top). The furthest move is 4.95 Å. Bonds between its remaining atoms that are broken: 11 Cu–Cu. New ones: 3 Cu–Cu (2.31 to 2.97 Å). Its own record lists a doubt.", "r²SCAN": 5.8}, {"member": "bare Cu(111), after adding 9.1 Cl per nm²", "note": "In r²SCAN: The Ar is reflected, and keeps 4.12 eV (8.2% of its energy). Nothing else leaves within 536 fs. Its own record lists a doubt.", "r²SCAN": 8.2}]}, {"quantity": "the projectile's greatest depth beneath the top layer of Cu atoms, in Å", "methods_and_checks": [{"for": ["bare Cu(111)"], "about": "Each value is from one trajectory of a neutral atom into a slab at rest, by Born–Oppenheimer dynamics in VASP in the functional that is named. In r²SCAN this method passed our check against measured scattering and trapping of noble gases on Pt and W, which doesn't test damage or sputtering. That layer's height is the one above which the slab at rest has about one such atom per 30 Å²."}, {"for": ["bare Cu(111), after adding 9.1 Cl per nm²"], "about": "Each value is from one trajectory of a neutral atom into a slab at rest, by Born–Oppenheimer dynamics in VASP in the functional that is named. It hasn't been checked against measurements. That layer's height is the one above which the slab at rest has about one such atom per 30 Å²."}], "members": [{"member": "bare Cu(111)", "note": "Its highest Cu, which is bonded to 9 Cu, lies 0.0 Å above that layer, and its highest atom of any kind 0.0 Å. Its own record lists a doubt.", "r²SCAN": 0.85}, {"member": "bare Cu(111), after adding 9.1 Cl per nm²", "note": "Its highest Cu, which is bonded to 9 Cu and 3 Cl, lies 0.2 Å above that layer, and its highest atom of any kind 1.8 Å. Its own record lists a doubt.", "r²SCAN": -0.74}]}, {"quantity": "the greatest kinetic energy of any of the slab's atoms, in eV", "methods_and_checks": [{"for": ["bare Cu(111)"], "about": "Each value is from one trajectory of a neutral atom into a slab at rest, by Born–Oppenheimer dynamics in VASP in the functional that is named. In r²SCAN this method passed our check against measured scattering and trapping of noble gases on Pt and W, which doesn't test damage or sputtering."}, {"for": ["bare Cu(111), after adding 9.1 Cl per nm²"], "about": "Each value is from one trajectory of a neutral atom into a slab at rest, by Born–Oppenheimer dynamics in VASP in the functional that is named. It hasn't been checked against measurements."}], "members": [{"member": "bare Cu(111)", "note": "Its own record lists a doubt.", "r²SCAN": 15.16}, {"member": "bare Cu(111), after adding 9.1 Cl per nm²", "note": "Its own record lists a doubt.", "r²SCAN": 37.66}]}, {"quantity": "the potential energy at the step with the greatest force on the projectile, in eV", "methods_and_checks": ["Single points in VASP on structures from one r²SCAN trajectory for each member, counted from the slab at rest and the projectile far away. All the methods share those structures, and what an impact leaves is partly chance, so their agreement doesn't make a jump between members a trend. No such energy has been checked against a measurement."], "members": [{"member": "bare Cu(111)", "note": "Its own record lists a doubt.", "r²SCAN": 21.78, "r²SCAN+rVV10": 21.48, "PBEsol": 20.81, "RPBE": 24.03}, {"member": "bare Cu(111), after adding 9.1 Cl per nm²", "note": "Its own record lists a doubt.", "r²SCAN": 31.3, "r²SCAN+rVV10": 31.04, "PBEsol": 30.46, "RPBE": 32.51}], "agreement": {"margin": 0.2, "all methods": {"on_each_member's_sign": {"agree": 2, "disagree": 0}, "on_each_pair's_order": {"agree": 1, "disagree": 0}}, "r²SCAN+rVV10 against r²SCAN": {"on_each_member's_sign": {"agree": 2, "disagree": 0}, "on_each_pair's_order": {"agree": 1, "disagree": 0}, "mean_difference": -0.28, "mean_absolute_difference_as_percent_of_the_mean_size": 1.1, "mean_absolute_difference_in_changes_between_members_as_percent_of_their_mean_size": 0.4}, "PBEsol against r²SCAN": {"on_each_member's_sign": {"agree": 2, "disagree": 0}, "on_each_pair's_order": {"agree": 1, "disagree": 0}, "mean_difference": -0.905, "mean_absolute_difference_as_percent_of_the_mean_size": 3.4, "mean_absolute_difference_in_changes_between_members_as_percent_of_their_mean_size": 1.4}, "RPBE against r²SCAN": {"on_each_member's_sign": {"agree": 2, "disagree": 0}, "on_each_pair's_order": {"agree": 1, "disagree": 0}, "mean_difference": 1.73, "mean_absolute_difference_as_percent_of_the_mean_size": 6.5, "mean_absolute_difference_in_changes_between_members_as_percent_of_their_mean_size": 10.9}}}]}